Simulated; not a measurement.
{"title": "Ar dissolved in CsCl-type RuSi, between its sites and at its vacancies", "series": ["Ar in silicides, at vacancies", "Ar in silicides, between the sites", "Light impurities in CsCl-type RuSi, at Ru vacancies", "Light impurities in CsCl-type RuSi, at Si vacancies", "Light impurities in CsCl-type RuSi, between the sites"], "method": "Plane-wave PAW DFT in VASP 6.6.1, in a neutral periodic cell of the ideal crystal, of fixed size, with no spin–orbit coupling. The supercells have no spin, though PBEsol tested the guest's main structures for a moment. The learned potentials PET-OMat-S 1.0 and PET-MAD-S 1.6 proposed structures and shaped the optimiser's steps, and give none of the values. r²SCAN relaxed them with quicker settings: a coarse 2×2×2 k-mesh, a smearing of 0.2 eV, a cutoff of 400 eV, and softer PAW datasets, some with fewer semicore shells. Those also gave the guest's force constants, by central differences with the host held still. Its final energies are single points at 500 eV, with the recommended or harder datasets, on a 5×5×5 mesh in the coarse mesh's density (Harris's energy), extrapolated from a smearing of 0.1 eV to none. For those each structure was given any symmetry that it had within 0.1 Å, and stretched to those datasets' lattice, which was relaxed at 800 eV. r²SCAN+rVV10, PBEsol and RPBE gave single points at those structures on the coarse mesh, stretched to each one's own lattice (for r²SCAN+rVV10 only to first order, by the pressure), and take r²SCAN's correction for the mesh and its force constants. Each relaxed its own gases and elements.", "search": "Each potential relaxed the guest from starts all over the crystal and within 2.8 Å of each vacancy, and shook the lowest forms. Forms with a neighbour of another element in the vacancy, and the guest at that neighbour's site, were also sought. r²SCAN screened the unlike low ones by single points, and relaxed the likeliest. A lower form can be missed, and the guest meets no other defect or guest. Twenty random cases were searched again, harder and from another seed but with the same potentials. They gave no lower interstitial, and one trap that was 0.04 eV lower. ", "definitions": "A solution energy is that of putting one guest atom in the crystal, in the lowest form found, and is positive where that costs energy. It's static unless it has the zero-point energies, of the guest and the gas alone. At a vacancy the guest may take the empty site or lie beside it, and the removed atom joins its own pure element (hexagonal close-packed Ru; diamond-cubic Si), so those energies are lower in a crystal that is poor in that element, and the sites are not for one equilibrium. A binding energy is that gained when an interstitial guest meets a vacancy that is already there. A solubility is the guests per host atom in equilibrium with 1 bar of each named gas, for an ideal gas and guests that don't meet. Above about −2 it only says how far the guest's activity must fall for the solution to be dilute, and any compound that the guest forms with the host would cap it. Values at a temperature count the guest's own harmonic vibrations and its equivalent places, but not the host's vibrations, expansion, melting or changes of phase, which can be worth a decade or two. A relaxation volume is the defect's swelling of the crystal at a fixed shape: the rise in the cell's pressure times its volume, over the bulk modulus for an even scaling of the perfect crystal. A free crystal's can differ much where the crystal is anisotropic or its atoms shift under pressure, and a small one even in sign. The strain energy is roughly what the even swelling would release, and hasn't been taken off.", "known_errors": "We found no sound measurement for this sort of guest and host, so these values are unchecked. In tests, a still finer mesh moved solution and binding energies by up to 0.07 eV (6%) in eight cases, harder datasets at 600 eV by up to 0.04 eV (1%) in six, and a self-consistent density moved five solution energies by up to 0.03 eV (1%). Seventeen metals' vacancies were within 3% of a second program's. The fine mesh's own correction can be 0.6 eV (20 to 60%), so the other methods, which borrow it, aren't wholly independent. The cell's size wasn't tested. Relaxation volumes come from the coarse mesh, and were up to 12% off for five interstitials, and probably about 20% for copper's vacancy, though one doubtful test gave 50%.", "doubts": ["Some of these results are doubtful; see the notes after them."], "host": {"name": "CsCl-type RuSi", "structure": "CsCl type", "space_group": "Pm-3m (221)", "r²SCAN lattice constants, Å": [2.916, 2.916, 2.916], "r²SCAN bulk modulus, under a uniform stretch with no relaxation, GPa": 280, "supercell": "108 sites, about 12 Å or more from their images", "formation energy, eV per atom": {"r²SCAN": -0.64, "r²SCAN+rVV10": -0.66, "PBEsol": -0.72, "RPBE": -0.61}, "r²SCAN mean Bader charges, e": {"Ru": -0.78, "Si": 0.78}}, "forms": {"as an interstitial": {"solution energy, eV": {"from Ar gas": {"static": {"r²SCAN": 13.48, "r²SCAN+rVV10": 13.51, "PBEsol": 13.18, "RPBE": 13.03}, "with zero-point energies": {"r²SCAN": 13.54, "r²SCAN+rVV10": 13.56, "PBEsol": 13.24, "RPBE": 13.09}}}, "agreement": "r²SCAN, r²SCAN+rVV10, PBEsol and RPBE put the static solution energy from Ar gas from 13.03 to 13.51 eV, a spread of 4% of r²SCAN's value.", "log₁₀ of the solubility in this form": {"under Ar": {"100 °C": {"r²SCAN": -188.5, "r²SCAN+rVV10": -188.8, "PBEsol": -184.4, "RPBE": -182.4}, "400 °C": {"r²SCAN": -107.1, "r²SCAN+rVV10": -107.3, "PBEsol": -104.9, "RPBE": -103.8}, "800 °C": {"r²SCAN": -69.4, "r²SCAN+rVV10": -69.5, "PBEsol": -68.0, "RPBE": -67.3}}}, "r²SCAN's lowest form": {"form": "The guest is on a site of Si, 0.08 Å from its centre. An atom of Si (3.0 Å from the guest) lies off the sites, or shares one.", "guest's nearest atoms' distances, Å": {"Ru": [2.7, 2.7, 2.71, 2.71, 2.72, 2.72, 2.72, 2.72], "Si": [2.92, 2.97, 2.98, 2.99, 3.0, 3.0, 3.0]}, "guest's Bader charge, e": -0.18, "guest's Bader volume, Å³": 12.9, "quanta of the guest's vibrations, meV": [32, 36, 37], "relaxation volume, Å³": 34.3, "strain energy of the fixed cell, eV": 0.77, "atoms around the guest (x y z from it, Å)": "Ru 1.33 1.82 -1.49; Ru 1.33 -1.82 -1.49; Ru -1.61 1.56 -1.52; Ru -1.61 -1.56 -1.52; Ru -1.59 1.54 1.58; Ru -1.59 -1.54 1.58; Ru 1.45 1.61 1.64; Ru 1.45 -1.61 1.64; Si -0.06 0.00 -2.92; Si 2.63 0.00 -1.39; Si 2.89 0.00 0.73; Si -2.99 0.00 0.02; Si -0.10 3.00 0.07; Si -0.10 -3.00 0.07; Si -0.08 0.00 3.00"}}, "at the Ru vacancy": {"lone vacancy's formation energy, eV": {"r²SCAN": 1.98, "r²SCAN+rVV10": 2.07, "PBEsol": 2.04, "RPBE": 1.89}, "solution energy, with the making of the vacancy, eV": {"from Ar gas": {"static": {"r²SCAN": 10.84, "r²SCAN+rVV10": 10.75, "PBEsol": 9.85, "RPBE": 10.16}, "with zero-point energies": {"r²SCAN": 10.88, "r²SCAN+rVV10": 10.79, "PBEsol": 9.89, "RPBE": 10.2}}}, "binding energy, eV": {"static": {"r²SCAN": 4.63, "r²SCAN+rVV10": 4.82, "PBEsol": 5.37, "RPBE": 4.76}, "with zero-point energies": {"r²SCAN": 4.64, "r²SCAN+rVV10": 4.83, "PBEsol": 5.39, "RPBE": 4.77}}, "agreement": "r²SCAN, r²SCAN+rVV10, PBEsol and RPBE put the static binding energy from 4.63 to 5.37 eV, a spread of 16% of r²SCAN's value.", "log₁₀ of the vacancies per host atom that would trap half of the guests": {"100 °C": {"r²SCAN": -61.8, "r²SCAN+rVV10": -64.4, "PBEsol": -71.8, "RPBE": -63.6}, "400 °C": {"r²SCAN": -33.9, "r²SCAN+rVV10": -35.3, "PBEsol": -39.5, "RPBE": -34.9}, "800 °C": {"r²SCAN": -21.0, "r²SCAN+rVV10": -21.9, "PBEsol": -24.5, "RPBE": -21.6}}, "in r²SCAN": {"form": "The guest is on a site of Ru, 0.0 Å from its centre.", "guest's nearest atoms' distances, Å": {"Si": [2.67, 2.67, 2.67, 2.67, 2.67, 2.67, 2.67, 2.67], "Ru": [2.99, 2.99, 2.99, 2.99, 2.99, 2.99]}, "guest's Bader charge, e": -0.28, "guest's Bader volume, Å³": 13.5, "quanta of the guest's vibrations, meV": [27, 27, 27], "relaxation volume, Å³": 15.1, "strain energy of the fixed cell, eV": 0.15, "atoms around the guest (x y z from it, Å)": "Si -1.54 1.54 1.54; Si 1.54 -1.54 1.54; Si -1.54 -1.54 -1.54; Si -1.54 -1.54 1.54; Si 1.54 1.54 -1.54; Si 1.54 1.54 1.54; Si -1.54 1.54 -1.54; Si 1.54 -1.54 -1.54; Ru 0.00 0.00 2.99; Ru -2.99 0.00 0.00; Ru 0.00 -2.99 0.00; Ru 0.00 2.99 0.00; Ru 0.00 0.00 -2.99; Ru 2.99 0.00 0.00"}}, "at the Si vacancy": {"lone vacancy's formation energy, eV": {"r²SCAN": 0.21, "r²SCAN+rVV10": 0.39, "PBEsol": 0.89, "RPBE": 0.44}, "solution energy, with the making of the vacancy, eV": {"from Ar gas": {"static": {"r²SCAN": 7.42, "r²SCAN+rVV10": 7.36, "PBEsol": 7.31, "RPBE": 7.57}, "with zero-point energies": {"r²SCAN": 7.47, "r²SCAN+rVV10": 7.41, "PBEsol": 7.36, "RPBE": 7.62}}}, "binding energy, eV": {"static": {"r²SCAN": 6.28, "r²SCAN+rVV10": 6.54, "PBEsol": 6.77, "RPBE": 5.91}, "with zero-point energies": {"r²SCAN": 6.28, "r²SCAN+rVV10": 6.54, "PBEsol": 6.77, "RPBE": 5.91}}, "agreement": "r²SCAN, r²SCAN+rVV10, PBEsol and RPBE put the static binding energy from 5.91 to 6.77 eV, a spread of 14% of r²SCAN's value.", "log₁₀ of the vacancies per host atom that would trap half of the guests": {"100 °C": {"r²SCAN": -83.7, "r²SCAN+rVV10": -87.2, "PBEsol": -90.3, "RPBE": -78.7}, "400 °C": {"r²SCAN": -45.9, "r²SCAN+rVV10": -47.9, "PBEsol": -49.6, "RPBE": -43.1}, "800 °C": {"r²SCAN": -28.4, "r²SCAN+rVV10": -29.6, "PBEsol": -30.7, "RPBE": -26.7}}, "in r²SCAN": {"form": "The guest is on a site of Si, 0.0 Å from its centre.", "guest's nearest atoms' distances, Å": {"Ru": [2.68, 2.68, 2.68, 2.68, 2.68, 2.68, 2.68, 2.68], "Si": [2.95, 2.95, 2.95, 2.95, 2.95, 2.95]}, "guest's Bader charge, e": -0.2, "guest's Bader volume, Å³": 12.7, "quanta of the guest's vibrations, meV": [35, 35, 35], "relaxation volume, Å³": 10.6, "strain energy of the fixed cell, eV": 0.07, "atoms around the guest (x y z from it, Å)": "Ru 1.55 -1.55 -1.55; Ru -1.55 1.55 -1.55; Ru 1.55 1.55 1.55; Ru -1.55 -1.55 -1.55; Ru 1.55 -1.55 1.55; Ru -1.55 1.55 1.55; Ru -1.55 -1.55 1.55; Ru 1.55 1.55 -1.55; Si 0.00 -2.95 0.00; Si 0.00 0.00 2.95; Si -2.95 0.00 0.00; Si 0.00 0.00 -2.95; Si 2.95 0.00 0.00; Si 0.00 2.95 0.00"}}}, "notes_on_the_results": {"doubts": ["The fixed cell holds 0.77 eV of strain with the lowest interstitial, and in a larger one its energy would probably be lower by half of that or more."]}, "run_times": ["a perfect crystal, relaxed in r²SCAN in VASP, 4 runs (2 atoms): 43 to 171 s each on 32 vCPUs (AMD EPYC, Intel Xeon).", "a perfect crystal, relaxed in PBEsol in VASP, 3 runs (2 atoms): 35 to 61 s each on 32 vCPUs (AMD EPYC, Intel Xeon).", "a perfect crystal, relaxed in RPBE in VASP, 3 runs (2 atoms): 33 to 104 s each on 32 vCPUs (AMD EPYC, Intel Xeon).", "a perfect crystal, relaxed in r²SCAN+rVV10 in VASP, 3 runs (2 atoms): 77 to 169 s each on 32 vCPUs (AMD EPYC, Intel Xeon).", "a reference gas, relaxed in r²SCAN in VASP, with its vibrations (1 atoms): 55 s on 16 vCPUs (AMD EPYC).", "a reference gas, relaxed in PBEsol in VASP, with its vibrations (1 atoms): 25 s on 16 vCPUs (Intel Xeon).", "a reference gas, relaxed in RPBE in VASP, with its vibrations (1 atoms): 31 s on 16 vCPUs (AMD EPYC).", "a reference gas, relaxed in r²SCAN+rVV10 in VASP, with its vibrations (1 atoms): 80 s on 16 vCPUs (Intel Xeon).", "single points in r²SCAN and r²SCAN+rVV10 in VASP, with Bader charges by critic2, and r²SCAN's levels on the fine mesh, 7 runs (107 to 109 atoms): 1,959 to 3,813 s each on 32 vCPUs (AMD EPYC, Intel Xeon).", "a PBEsol single point in VASP, on the coarse mesh, 7 runs (107 to 109 atoms): 514 to 1,025 s each on 16 vCPUs (AMD EPYC, Intel Xeon).", "a RPBE single point in VASP, on the coarse mesh, 7 runs (107 to 109 atoms): 665 to 1,094 s each on 16 vCPUs (AMD EPYC).", "a search for forms and paths with the learned potential PET-OMat-S 1.0, which only proposes structures (109 atoms): 1,143 s on 8 vCPUs (AMD EPYC).", "a search for forms and paths with the learned potential PET-MAD-S 1.6, which only proposes structures (109 atoms): 1,074 s on 8 vCPUs (AMD EPYC).", "the choice of the next runs, with any further paths from the learned potential PET-OMat-S 1.0, 6 runs: 3 to 7 s each on 4 vCPUs (AMD EPYC, Intel Xeon).", "a r²SCAN single point in VASP, to screen a proposed structure, 36 runs (107 to 109 atoms): 350 to 989 s each on 16 vCPUs (AMD EPYC, Intel Xeon).", "a r²SCAN relaxation in VASP, with the guest's force constants, 5 runs (108 to 109 atoms): 1,560 to 2,862 s each on 32 vCPUs (AMD EPYC, Intel Xeon).", "a r²SCAN search for a saddle in VASP, with the guest's force constants and a descent to its ends (109 atoms): 5,393 s on 32 vCPUs (AMD EPYC).", "PBEsol single points in VASP, with and without spin, 4 runs (108 to 109 atoms): 1,130 to 1,401 s each on 16 vCPUs (AMD EPYC, Intel Xeon).", "a search for single sites' forms with the learned potential PET-MAD-S 1.6, which only proposes structures, 2 runs (107 atoms): 390 to 628 s each on 4 vCPUs (AMD EPYC).", "a search for single sites' forms with the learned potential PET-OMat-S 1.0, which only proposes structures, 2 runs (107 atoms): 212 to 390 s each on 4 vCPUs (AMD EPYC).", "a r²SCAN relaxation in VASP, 2 runs (107 atoms): 842 to 882 s each on 32 vCPUs (AMD EPYC).", "a search for the guest's forms at a vacancy with the learned potential PET-OMat-S 1.0, which only proposes structures, 4 runs (108 atoms): 75 to 143 s each on 8 vCPUs (AMD EPYC, Intel Xeon).", "a search for the guest's forms at a vacancy with the learned potential PET-MAD-S 1.6, which only proposes structures, 2 runs (108 atoms): 231 to 242 s each on 8 vCPUs (AMD EPYC)."]}